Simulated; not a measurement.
{"reaction": "Ni(CH2CHCH2)Cp + CH3CH(CH3)OH → Ni(CH3CH(CH3)O)Cp + CH3CHCH2", "what": "Protolysis in the gas: the CH3CH(CH3)O of CH3CH(CH3)OH takes the place of CH2CHCH2 on Ni, and that leaves with its H.", "abbreviations": {"Cp": "cyclopentadienyl, C5H5", "CH2CHCH2": "allyl", "CH3CH(CH3)O": "isopropoxide"}, "about": "One reaction of two uncharged molecules in the gas. The first is a precursor for atomic layer or chemical vapour deposition, a fragment of one or the product of its earlier exchanges, and the other a co-reactant, etchant, by-product or radical that it may meet. Such reactions run where doses overlap, and are only analogues of those on a surface. The reaction was listed by rule, so the same pair may react faster in another way, and its molecules may never have been made. Each is taken as a monomer, though some, such as BH3 and many of Al's, dimerise. Formulas show which atoms are joined, and no multiple bonds.", "method": {"program": "PySCF 2.15.1, in Gaussian basis sets with density fitting. Elements beyond Kr have scalar-relativistic core potentials, and lighter ones no relativity.", "search": "The learned potential OrbMol-v2 searched each molecule's shapes, conformers and spins. It sought the path from random guesses with the bonds half made, and by drawing the free molecules together, and followed each saddle down on both sides. Isomers of one complex are taken to interconvert freely.", "structures": "The lowest few forms of each molecule and the lowest path's saddles were relaxed in ωB97X-D3(BJ), in def2-TZVP with def2-SVP on C and H. So were that path's intermediates, and the reactants' complex and the deepest one where the potential binds them by over 34 kJ/mol, in one whole spin. That functional also gave the harmonic vibrations (by finite differences), the dipoles, the Mayer bond orders and the Hirshfeld charges, whose free atoms are spherical, spin-restricted Hartree–Fock ones.", "energies": "Single points on those structures in def2-TZVPD, with no counterpoise correction. ωB97M-V is the main method, and each molecule has the spin that is lowest in it. Open shells are unrestricted, and so is a singlet saddle, pair's complex or molecule with a partly filled d shell, where ωB97X-D3(BJ) finds that lower. Those states were tested for stability only in that functional, from which the others start. The d⁰ molecules of Cr, Ru and Os were tested too, unless a doubt says otherwise, but are taken as open shells only where all four functionals prefer that by 8 kJ/mol or more, since exact exchange favours it. Other singlet molecules are restricted and untested. r²SCAN has no exact exchange, and usually puts barriers too low. Spin–orbit coupling is left out, but for the levels of free O, OH and halogen atoms, which are from separate first-order PBE0 runs in our DFT code.", "thermal_terms": "Ideal gases at 1 bar, of rigid rotors with unscaled harmonic vibrations, each in one conformer. The entropy of modes under about 100 cm⁻¹ is damped by Grimme's formula. All the methods share these terms.", "rates": "Transition-state theory from the free reactants over each saddle, with Eckart's tunnelling. That is in series with their meeting, as hard spheres 5 Å across, and with the products' parting, by detailed balance with such a meeting (or for a single product, with its falling apart at kT/h). They're forward rates, in the limit of high pressure, with any complex in a steady state. An error of 10 kJ/mol changes one eightfold at 300 °C. The shared entropies' error can be tenfold too, and isn't in the spread."}, "known_errors": ["Against measurements on small molecules, ωB97M-V missed three of our five marks. Its reaction enthalpies are off by 7 kJ/mol on average (8%) in 27 cases with no transition metal, which passed, and by 20 (24%) in 14 with one, which missed. Its 16 rates of abstraction are off threefold on average, which passed. Its 12 other rates are off twentyfold, and their changes between like cases by 106%, which missed. The worst are its only two of transition metals: Ti(NMe2)4 with NH3 is ten million times too slow, for no known reason, and Fe(CO)4 with H2, which changes spin, 20,000 times too fast. Its 20 activation energies are off by 7 kJ/mol (42%), which missed. In that order CCSD(T), which lacks that Ti case, is off by 6%, 16%, elevenfold, eightfold and 21%. Four more cases have no calculated rate. Nearly all the rates are of silanes and germanes, and none is of Mo, W, Ru, Rh or Ir, nor of an exchange between centres, a silylation, an addition to an oxo or a transfer of O.", "In 47 random cases with a rate, most of them small, a separate search from other random starts gave one over ten times higher in 1 (2%), by 300,000 times, and over ten times lower in 2.", "DFT refines only the potential's lowest saddle for a stage, unless that fails. "], "molecules": {"Ni(CH2CHCH2)Cp": {"spin": "singlet", "reacting_bonds": ["Ni–C 1.94 Å, order 0.55; summed over that group's 3 donor atoms, 1.96"], "charges_e": ["Ni +0.10"], "dipole_D": 0.98, "symmetry_number": 1}, "CH3CH(CH3)OH": {"spin": "singlet", "reacting_bonds": ["H–O 0.96 Å, order 0.98"], "dipole_D": 1.7, "symmetry_number": 1}, "Ni(CH3CH(CH3)O)Cp": {"spin": "triplet", "reacting_bonds": ["Ni–O 1.75 Å, order 0.98"], "charges_e": ["Ni +0.30"], "dipole_D": 1.35, "symmetry_number": 1}, "CH3CHCH2": {"spin": "singlet", "reacting_bonds": ["H–C 1.10 Å, order 0.96"], "dipole_D": 0.39, "symmetry_number": 1}}, "reaction_enthalpy_at_298_K_kJ_mol": {"ωB97M-V": 7.8, "PW6B95-D3(BJ)": 6.2, "PBE0-D3(BJ)": 9.6, "r²SCAN-D4": 40.3, "range": "34.1 kJ/mol, 213% of their mean size", "signs": "agree"}, "of_which_zero_point_kJ_mol": -3.5, "reaction_entropy_at_298_K_J_mol_K": 19.6, "ωB97M-V_reaction_free_energy_at_1_bar_kJ_mol": {"100 °C": 1.1, "200 °C": 0.1, "300 °C": -0.7, "400 °C": -1.3}, "paths": [{"whole_spin": "singlet", "tries": 184, "path": "The lowest found. A lower one may exist.", "stages": [{"saddle_between": "the reactants' complex and the products' complex, by descents on the potential, whose saddle is like this one", "imaginary_mode_cm-1": "1459i", "enthalpy_over_the_free_reactants_at_298_K_kJ_mol": {"ωB97M-V": 68.8, "PW6B95-D3(BJ)": 69.7, "PBE0-D3(BJ)": 59.1, "r²SCAN-D4": 55.8, "range": "13.9 kJ/mol, 22% of their mean size", "signs": "agree"}, "of_which_zero_point_kJ_mol": -9.0, "entropy_at_298_K_J_mol_K": -184.8, "parting": ["Ni–C 2.06 Å, order 0.63; summed over that group's 3 donor atoms, 0.96", "H–O 1.25 Å, order 0.38"], "forming": ["Ni–O 1.90 Å, order 0.58", "H–C 1.36 Å, order 0.55"], "charge_on_the_first_reactants_atoms_e": 0.04, "spin_on_them": 0.02, "structure_Å": "Ni 0.00 0.00 0.00; C -3.06 -0.92 -0.05; H -3.35 -1.44 0.87; H -3.77 -1.03 -0.88; C -2.44 0.35 0.12; H -2.56 1.09 -0.69; C -1.56 0.69 1.16; H -1.56 0.07 2.06; H -1.33 1.74 1.32; C 1.96 -0.18 -0.78; H 2.49 -1.14 -0.82; C 1.15 0.35 -1.85; H 0.94 -0.16 -2.80; C 0.62 1.57 -1.42; H -0.06 2.21 -1.97; C 1.09 1.79 -0.07; H 0.86 2.67 0.54; C 2.00 0.76 0.28; H 2.55 0.66 1.21; C -0.98 -4.07 0.45; H -0.38 -4.43 -0.40; H -0.92 -4.82 1.26; H -2.03 -4.01 0.12; C -0.48 -2.71 0.92; H -1.10 -2.38 1.78; C 0.97 -2.77 1.38; H 1.32 -1.78 1.72; H 1.62 -3.09 0.55; H 1.09 -3.48 2.21; O -0.64 -1.78 -0.15; H -1.86 -1.53 -0.27"}], "lowest_complexes_found": [{"what": "the products' complex", "enthalpy_over_the_free_reactants_at_298_K_kJ_mol": {"ωB97M-V": -5.7, "PW6B95-D3(BJ)": -2.8, "PBE0-D3(BJ)": -2.2, "r²SCAN-D4": -11.1, "range": "8.9 kJ/mol, of values near zero", "signs": "agree"}, "entropy_at_298_K_J_mol_K": -174.4, "parting": ["Ni–C 2.05 Å, order 0.59; summed over that group's 3 donor atoms, 1.15", "H–O 2.48 Å, order 0.00"], "forming": ["Ni–O 1.82 Å, order 0.79", "H–C 1.10 Å, order 0.95"], "charge_on_the_first_reactants_atoms_e": 0.24, "spin_on_them": -0.01}]}, {"whole_spin": "triplet", "tries": 208, "path": "The lowest found. A lower one may exist.", "stages": [{"saddle_between": "the reactants' complex and the products' complex, by descents on the potential, whose saddle is like this one", "imaginary_mode_cm-1": "1453i", "enthalpy_over_the_free_reactants_at_298_K_kJ_mol": {"ωB97M-V": 57.7, "PW6B95-D3(BJ)": 60.5, "PBE0-D3(BJ)": 46.1, "r²SCAN-D4": 72.0, "range": "25.9 kJ/mol, 44% of their mean size", "signs": "agree"}, "of_which_zero_point_kJ_mol": -12.8, "entropy_at_298_K_J_mol_K": -158.8, "parting": ["Ni–C 2.18 Å, order 0.54; summed over that group's 3 donor atoms, 0.74", "H–O 1.22 Å, order 0.41"], "forming": ["Ni–O 1.92 Å, order 0.51", "H–C 1.41 Å, order 0.52"], "charge_on_the_first_reactants_atoms_e": 0.03, "spin_on_them": 1.88, "structure_Å": "Ni 0.00 0.00 0.00; C -3.29 0.04 0.86; H -3.50 -0.98 1.20; H -4.18 0.63 0.61; C -2.20 0.71 1.44; H -2.20 1.81 1.38; C -1.02 0.13 1.92; H -1.04 -0.93 2.19; H -0.33 0.75 2.49; C 1.91 -0.69 -0.87; H 2.03 -1.69 -1.28; C 1.49 0.47 -1.58; H 1.23 0.51 -2.64; C 1.43 1.56 -0.66; H 1.14 2.58 -0.90; C 1.84 1.08 0.61; H 1.90 1.67 1.53; C 2.12 -0.31 0.49; H 2.44 -0.97 1.30; C -2.06 0.78 -2.87; H -2.18 0.79 -3.96; H -2.99 1.17 -2.42; H -1.24 1.47 -2.60; C -1.77 -0.62 -2.35; H -0.83 -0.99 -2.82; C -2.89 -1.61 -2.68; H -2.65 -2.61 -2.28; H -3.04 -1.69 -3.77; H -3.83 -1.28 -2.22; O -1.55 -0.60 -0.95; H -2.51 -0.28 -0.27"}]}], "rates": {"whole_spin": "triplet", "°C": [100, 200, 300, 400], "log10_rate_constant_cm3_per_molecule_and_s": {"ωB97M-V": [-22.3, -20.8, -19.7, -18.9], "PW6B95-D3(BJ)": [-22.6, -21.1, -20.0, -19.1], "PBE0-D3(BJ)": [-20.7, -19.5, -18.6, -18.0], "r²SCAN-D4": [-24.3, -22.3, -21.0, -20.0], "range": [3.6, 2.8, 2.4, 2.0]}, "ωB97M-V_log10_chance_per_collision": [-12.8, -11.3, -10.3, -9.6], "ωB97M-V_limited_at_300_°C_by": "a saddle", "ωB97M-V_tunnelling_factor_at_the_highest_saddle": [4.7, 2.5, 1.8, 1.6]}, "doubts": ["Some of these results are doubtful; see the notes after them."], "notes_on_the_results": {"doubts": ["The singlet saddle mixes spins (⟨S²⟩ is 0.17 in ωB97M-V, for 0), so one determinant describes it poorly, and nothing was projected out.", "The rate is the triplet path's, which the reactants in their lowest spins can reach only by a change of spin. That crossing wasn't calculated, and can make it far slower.", "The singlet path, which the reactants enter with no crossing, gives a log10 rate constant of -21.9 at 300 °C in ωB97M-V, which is what would remain if they never crossed on the way in."]}, "run_times": ["search over shapes, conformers and spins, with the learned potential OrbMol-v2, 4 runs (9 to 22 atoms): 19 to 191 s each on 4 vCPUs (AMD EPYC, Intel Xeon).", "ωB97X-D3(BJ) relaxations and vibrations, and single points in four functionals, in PySCF (19 atoms): 1,217 s on 8 vCPUs (Intel Xeon).", "ωB97X-D3(BJ) relaxations and vibrations, and single points in four functionals, in PySCF, 2 runs (9 to 12 atoms): 117 to 201 s each on 4 vCPUs (AMD EPYC).", "ωB97X-D3(BJ) relaxations and vibrations, and single points in four functionals, in PySCF (22 atoms): 8,194 s on 16 vCPUs (AMD EPYC).", "search for a reaction's path, with the learned potential OrbMol-v2, 4 runs (31 atoms): 1,237 to 1,787 s each on 16 vCPUs (AMD EPYC, Intel Xeon).", "ωB97X-D3(BJ) saddle search and vibrations, and single points in four functionals, in PySCF, 2 runs (31 atoms): 5,627 to 6,894 s each on 16 vCPUs (AMD EPYC, Intel Xeon).", "ωB97X-D3(BJ) relaxation of a complex, its vibrations, and single points in four functionals, in PySCF (31 atoms): 5,203 s on 16 vCPUs (AMD EPYC)."]}